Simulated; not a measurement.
{"step": "CH3CH2CHC* → CH3CHCHC* + H*", "face": "NiSi(111)", "method": "r²SCAN+rVV10 single points in two plane-wave PAW programs, our DFT code and VASP 6.6.1 (at 600 eV, mostly on its GW or hard potentials, with real-space projectors and from a rough start in RPBE), on a saddle and the minima on its two sides, as rev-vdW-DF2 made them from a learned potential's path. They share the slab of 90 atoms, the k-mesh and the smearing. Both values are without spin, so that they can be compared. rev-vdW-DF2 found no moment at the saddle, though r²SCAN may have a lower, magnetic state. The minima needn't be the lowest states of the reactants and products, and a star marks what is adsorbed. This tests the programs, and says nothing of the functional's own error.", "bonded": {"before": "C to 1 Ni and 2 Si; C to 1 Si", "top": "C to 2 Si; H to 1 Si", "after": "C to 1 Ni and 2 Si; H to 1 Si"}, "top_above_the_minimum_before_it_eV": {"our DFT code": 1.255, "VASP": 1.255, "difference": "0.000 eV, 0.0% of their mean size"}, "top_above_the_minimum_after_it_eV": {"our DFT code": 0.529, "VASP": 0.531, "difference": "0.002 eV, 0.4% of their mean size"}, "run_times": ["r²SCAN+rVV10 single point on a slab in our DFT code, with a search for lower electronic states, 3 runs (100 atoms): 156 to 379 s each on 16 vCPUs (AMD EPYC, Intel Xeon)."]}